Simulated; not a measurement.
{"series": "Diffusion of F as an interstitial along grain boundaries of NiAl (CsCl type)", "what_changes": "the boundary", "about": "These values are gathered from the members' own records, and the series may have further members that aren't given here. A pair of members is compared in the methods that have both. The methods disagree on it if two put it in opposite orders, each by more than any stated margin, and it's otherwise too close to tell if one is within that margin. Signs are counted likewise. A percentage is null where the mean size is within the margin. Agreement between methods doesn't show that they're right.", "quantities": [{"quantity": "migration barrier in the easiest direction, in eV", "methods_and_checks": ["r²SCAN forms and saddles in the DFT code, from a learned potential's search, with the other methods as single points on those structures, scaled to their own lattices. They're at 0 K, with one defect in a small periodic cell. Each migration barrier counts from the lowest state in its own cell, so a boundary that binds the mover can have a higher one than the crystal and still carry more. A migration barrier leaves out the cost of forming the defect. Antisites weren't sought beside a guest, while one of the host's own defects stands for any small group that was found with that atom less or more. Too few measurements could be compared to pass or fail our migration barriers in conducting compounds. The mean error of r²SCAN was 1.56 eV for 3 loosely measured activation energies of guests in films of TiN (205% of their size, with all of ours too high). Such measurements disagree widely, and a film may have open gaps between its grains."], "members": [{"member": "Σ3 (112)[1-10] symmetric tilt boundary", "r²SCAN": 0.8, "PBEsol": 0.76, "RPBE": 0.75}, {"member": "Σ3 (111)[1-10] symmetric tilt boundary", "note": "For F as an interstitial, at the boundary: its lowest form also has Ni of the clean cell over 0.7 Å from any site, as when the guest pushes an atom aside or takes its place. Its routes don't pass that form, so its barriers assume equilibrium between the forms, and leaving it may take more.", "r²SCAN": 0.6, "PBEsol": 0.59, "RPBE": 0.63}, {"member": "Σ7 (321)[-111] symmetric tilt boundary", "note": "For F as an interstitial, at the boundary: its lowest form also has Ni of the clean cell over 0.7 Å from any site, as when the guest pushes an atom aside or takes its place. Its routes don't pass that form, so its barriers assume equilibrium between the forms, and leaving it may take more.", "r²SCAN": 0.42, "PBEsol": 0.42, "RPBE": 0.41}, {"member": "Σ5 (210)[001] symmetric tilt boundary", "r²SCAN": 0.13, "PBEsol": 0.11, "RPBE": 0.1}, {"member": "Σ9 (221)[1-10] symmetric tilt boundary", "r²SCAN": 0.67, "PBEsol": 0.64, "RPBE": 0.66}, {"member": "Σ5 (310)[001] symmetric tilt boundary", "r²SCAN": 0.77, "PBEsol": 0.69, "RPBE": 0.67}], "agreement": {"margin": 0.05, "all methods": {"on_each_member's_sign": {"agree": 6, "disagree": 0}, "on_each_pair's_order": {"agree": 11, "disagree": 0, "too_close_to_tell": 4}}, "PBEsol against r²SCAN": {"on_each_member's_sign": {"agree": 6, "disagree": 0}, "on_each_pair's_order": {"agree": 12, "disagree": 0, "too_close_to_tell": 3}, "mean_difference": -0.03, "mean_absolute_difference_as_percent_of_the_mean_size": 5.3, "mean_absolute_difference_in_changes_between_members_as_percent_of_their_mean_size": 11.2}, "RPBE against r²SCAN": {"on_each_member's_sign": {"agree": 6, "disagree": 0}, "on_each_pair's_order": {"agree": 11, "disagree": 0, "too_close_to_tell": 4}, "mean_difference": -0.0283, "mean_absolute_difference_as_percent_of_the_mean_size": 6.8, "mean_absolute_difference_in_changes_between_members_as_percent_of_their_mean_size": 17.7}}}, {"quantity": "segregation energy of the lowest state, in eV (negative where it's bound)", "methods_and_checks": ["r²SCAN forms and saddles in the DFT code, from a learned potential's search, with the other methods as single points on those structures, scaled to their own lattices. They're at 0 K, with one defect in a small periodic cell. Each migration barrier counts from the lowest state in its own cell, so a boundary that binds the mover can have a higher one than the crystal and still carry more. A migration barrier leaves out the cost of forming the defect. Antisites weren't sought beside a guest, while one of the host's own defects stands for any small group that was found with that atom less or more. Too few measurements could be compared to pass or fail our migration barriers in conducting compounds. The mean error of r²SCAN was 1.56 eV for 3 loosely measured activation energies of guests in films of TiN (205% of their size, with all of ours too high). Such measurements disagree widely, and a film may have open gaps between its grains."], "members": [{"member": "Σ3 (112)[1-10] symmetric tilt boundary", "r²SCAN": -0.85, "PBEsol": -0.81, "RPBE": -0.81}, {"member": "Σ3 (111)[1-10] symmetric tilt boundary", "note": "For F as an interstitial, at the boundary: its lowest form also has Ni of the clean cell over 0.7 Å from any site, as when the guest pushes an atom aside or takes its place. Its routes don't pass that form, so its barriers assume equilibrium between the forms, and leaving it may take more.", "r²SCAN": -1.61, "PBEsol": -1.5, "RPBE": -1.5}, {"member": "Σ7 (321)[-111] symmetric tilt boundary", "note": "For F as an interstitial, at the boundary: its lowest form also has Ni of the clean cell over 0.7 Å from any site, as when the guest pushes an atom aside or takes its place. Its routes don't pass that form, so its barriers assume equilibrium between the forms, and leaving it may take more.", "r²SCAN": -1.96, "PBEsol": -1.93, "RPBE": -1.78}, {"member": "Σ5 (210)[001] symmetric tilt boundary", "r²SCAN": -2.04, "PBEsol": -2.04, "RPBE": -1.9}, {"member": "Σ9 (221)[1-10] symmetric tilt boundary", "r²SCAN": -2.26, "PBEsol": -2.25, "RPBE": -2.12}, {"member": "Σ5 (310)[001] symmetric tilt boundary", "r²SCAN": -2.26, "PBEsol": -2.17, "RPBE": -2.04}], "agreement": {"margin": 0.05, "all methods": {"on_each_member's_sign": {"agree": 6, "disagree": 0}, "on_each_pair's_order": {"agree": 14, "disagree": 0, "too_close_to_tell": 1}}, "PBEsol against r²SCAN": {"on_each_member's_sign": {"agree": 6, "disagree": 0}, "on_each_pair's_order": {"agree": 14, "disagree": 0, "too_close_to_tell": 1}, "mean_difference": 0.0467, "mean_absolute_difference_as_percent_of_the_mean_size": 2.6, "mean_absolute_difference_in_changes_between_members_as_percent_of_their_mean_size": 8.8}, "RPBE against r²SCAN": {"on_each_member's_sign": {"agree": 6, "disagree": 0}, "on_each_pair's_order": {"agree": 14, "disagree": 0, "too_close_to_tell": 1}, "mean_difference": 0.138, "mean_absolute_difference_as_percent_of_the_mean_size": 7.6, "mean_absolute_difference_in_changes_between_members_as_percent_of_their_mean_size": 12.2}}}, {"quantity": "migration barrier in the easiest direction less the perfect crystal's, in eV", "methods_and_checks": ["r²SCAN forms and saddles in the DFT code, from a learned potential's search, with the other methods as single points on those structures, scaled to their own lattices. They're at 0 K, with one defect in a small periodic cell. Each migration barrier counts from the lowest state in its own cell, so a boundary that binds the mover can have a higher one than the crystal and still carry more. A migration barrier leaves out the cost of forming the defect. Antisites weren't sought beside a guest, while one of the host's own defects stands for any small group that was found with that atom less or more. Too few measurements could be compared to pass or fail our migration barriers in conducting compounds. The mean error of r²SCAN was 1.56 eV for 3 loosely measured activation energies of guests in films of TiN (205% of their size, with all of ours too high). Such measurements disagree widely, and a film may have open gaps between its grains."], "members": [{"member": "Σ3 (112)[1-10] symmetric tilt boundary", "r²SCAN": 0.46, "PBEsol": 0.52, "RPBE": 0.44}, {"member": "Σ3 (111)[1-10] symmetric tilt boundary", "note": "For F as an interstitial, at the boundary: its lowest form also has Ni of the clean cell over 0.7 Å from any site, as when the guest pushes an atom aside or takes its place. Its routes don't pass that form, so its barriers assume equilibrium between the forms, and leaving it may take more.", "r²SCAN": 0.26, "PBEsol": 0.35, "RPBE": 0.32}, {"member": "Σ7 (321)[-111] symmetric tilt boundary", "note": "For F as an interstitial, at the boundary: its lowest form also has Ni of the clean cell over 0.7 Å from any site, as when the guest pushes an atom aside or takes its place. Its routes don't pass that form, so its barriers assume equilibrium between the forms, and leaving it may take more.", "r²SCAN": 0.08, "PBEsol": 0.18, "RPBE": 0.11}, {"member": "Σ5 (210)[001] symmetric tilt boundary", "r²SCAN": -0.21, "PBEsol": -0.13, "RPBE": -0.2}, {"member": "Σ9 (221)[1-10] symmetric tilt boundary", "r²SCAN": 0.33, "PBEsol": 0.41, "RPBE": 0.35}, {"member": "Σ5 (310)[001] symmetric tilt boundary", "r²SCAN": 0.43, "PBEsol": 0.46, "RPBE": 0.37}], "agreement": {"margin": 0.05, "all methods": {"on_each_member's_sign": {"agree": 6, "disagree": 0}, "on_each_pair's_order": {"agree": 11, "disagree": 0, "too_close_to_tell": 4}}, "PBEsol against r²SCAN": {"on_each_member's_sign": {"agree": 6, "disagree": 0}, "on_each_pair's_order": {"agree": 13, "disagree": 0, "too_close_to_tell": 2}, "mean_difference": 0.0733, "mean_absolute_difference_as_percent_of_the_mean_size": 24.9, "mean_absolute_difference_in_changes_between_members_as_percent_of_their_mean_size": 9.8}, "RPBE against r²SCAN": {"on_each_member's_sign": {"agree": 6, "disagree": 0}, "on_each_pair's_order": {"agree": 11, "disagree": 0, "too_close_to_tell": 4}, "mean_difference": 0.00667, "mean_absolute_difference_as_percent_of_the_mean_size": 11.3, "mean_absolute_difference_in_changes_between_members_as_percent_of_their_mean_size": 17.0}}}, {"quantity": "activation energy of that mover's dilute flux in the easiest direction less the perfect crystal's, in eV (with the segregation energy counted)", "methods_and_checks": ["r²SCAN forms and saddles in the DFT code, from a learned potential's search, with the other methods as single points on those structures, scaled to their own lattices. They're at 0 K, with one defect in a small periodic cell. Each migration barrier counts from the lowest state in its own cell, so a boundary that binds the mover can have a higher one than the crystal and still carry more. A migration barrier leaves out the cost of forming the defect. Antisites weren't sought beside a guest, while one of the host's own defects stands for any small group that was found with that atom less or more. Too few measurements could be compared to pass or fail our migration barriers in conducting compounds. The mean error of r²SCAN was 1.56 eV for 3 loosely measured activation energies of guests in films of TiN (205% of their size, with all of ours too high). Such measurements disagree widely, and a film may have open gaps between its grains."], "members": [{"member": "Σ3 (112)[1-10] symmetric tilt boundary", "r²SCAN": -0.4, "PBEsol": -0.29, "RPBE": -0.36}, {"member": "Σ3 (111)[1-10] symmetric tilt boundary", "note": "For F as an interstitial, at the boundary: its lowest form also has Ni of the clean cell over 0.7 Å from any site, as when the guest pushes an atom aside or takes its place. Its routes don't pass that form, so its barriers assume equilibrium between the forms, and leaving it may take more.", "r²SCAN": -1.35, "PBEsol": -1.15, "RPBE": -1.17}, {"member": "Σ7 (321)[-111] symmetric tilt boundary", "note": "For F as an interstitial, at the boundary: its lowest form also has Ni of the clean cell over 0.7 Å from any site, as when the guest pushes an atom aside or takes its place. Its routes don't pass that form, so its barriers assume equilibrium between the forms, and leaving it may take more.", "r²SCAN": -1.88, "PBEsol": -1.75, "RPBE": -1.68}, {"member": "Σ5 (210)[001] symmetric tilt boundary", "r²SCAN": -2.25, "PBEsol": -2.18, "RPBE": -2.1}, {"member": "Σ9 (221)[1-10] symmetric tilt boundary", "r²SCAN": -1.93, "PBEsol": -1.85, "RPBE": -1.76}, {"member": "Σ5 (310)[001] symmetric tilt boundary", "r²SCAN": -1.84, "PBEsol": -1.72, "RPBE": -1.67}], "agreement": {"margin": 0.05, "all methods": {"on_each_member's_sign": {"agree": 6, "disagree": 0}, "on_each_pair's_order": {"agree": 13, "disagree": 0, "too_close_to_tell": 2}}, "PBEsol against r²SCAN": {"on_each_member's_sign": {"agree": 6, "disagree": 0}, "on_each_pair's_order": {"agree": 13, "disagree": 0, "too_close_to_tell": 2}, "mean_difference": 0.118, "mean_absolute_difference_as_percent_of_the_mean_size": 7.4, "mean_absolute_difference_in_changes_between_members_as_percent_of_their_mean_size": 7.3}, "RPBE against r²SCAN": {"on_each_member's_sign": {"agree": 6, "disagree": 0}, "on_each_pair's_order": {"agree": 13, "disagree": 0, "too_close_to_tell": 2}, "mean_difference": 0.152, "mean_absolute_difference_as_percent_of_the_mean_size": 9.4, "mean_absolute_difference_in_changes_between_members_as_percent_of_their_mean_size": 8.1}}}]}